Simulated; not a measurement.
{"property": "segregation of a dopant, solute or vacancy to a planar fault", "host": "AlN", "host_structure": "wurtzite", "fault": "prismatic stacking fault on (1 1 -2 0), with a shift of 1/2[1 -1 0 1]", "guest": "Te on a site of N, at a charge of +1", "series": ["Guests on sites of N at the prismatic stacking fault on (1 1 -2 0), with a shift of 1/2[1 -1 0 1] in wurtzite AlN"], "definition": "A segregation energy is that of the cell with the guest at a site, less that with it at the reference, 11.8 Å from the fault's middle. A negative one means that the fault binds the guest. The cell has a uniform background of opposite charge, and no free carriers. The record is for this charge alone, which needn't be the stable one.", "method": "r²SCAN, with plane waves and PAW, in a fixed periodic cell of 240 sites, in which the faults lie 23 Å apart and the guest 10.0 Å from its images. The learned potential PET-MAD, which knows no charge, relaxed 24 starts, with the guest or its neighbours pushed off each site. r²SCAN relaxed every atom, from each ideal site and from a form off it, shaken and without symmetry. The plane waves faded out smoothly about a cutoff of 510 eV, with Gaussian smearing of 0.01 eV, and energies are taken to zero width. The k-mesh was 2×2×1, shifted off Γ. The DFT code's search for lower electronic states ran on each final structure, and included magnetic ones. HSE06 and PBEsol repeated the main sites as single points on r²SCAN's structures, at 480 and 480 eV. The structures were scaled by 1.002 for PBEsol, which brings the pure host to that functional's own volume. There is no spin–orbit coupling, and no vibration or temperature. Neighbours are listed out to 2.30 Å, or to 1.22 times the nearest one's distance if that is more.", "known_errors": "No segregation energy has been checked against a measurement. Wider or longer cells moved ten guests' energies by 0.003 eV (3%) on average, and at most by 0.019. A search with about three times the starts, and harder shakes, changed one of 32 cases drawn at random by over 0.01 eV: an interstitial H, by 0.08. None of those guests had a lone pair.", "segregation_energy_on_the_site_nearest_the_fault's_middle_eV": {"r2SCAN": -1.172, "HSE06": -1.126, "PBEsol": -1.175}, "agreement": "The methods agree on the sign. They span 0.049, or 4% of their mean size.", "sites": [{"height_ang": -0.9, "segregation_energy_eV": {"r2SCAN": -1.172, "HSE06": -1.126, "PBEsol": -1.175}, "r2SCAN": {"without_the_guest": {"neighbours_ang": "1 Al at 1.845, 2 Al at 1.898, 1 Al at 1.947", "bader_charge_e": -2.49}, "neighbours_ang": "2 Al at 2.407, 1 Al at 2.540, 1 Al at 2.715, 1 N at 2.915", "move_off_the_site_ang": 0.67, "bader_charge_e": -1.59, "gap_on_a_mesh_that_misses_the_band_edges_eV": 4.33}}, {"height_ang": -2.43, "segregation_energy_eV": {"r2SCAN": 0.321, "HSE06": 0.327, "PBEsol": 0.31}, "r2SCAN": {"without_the_guest": {"neighbours_ang": "1 Al at 1.863, 1 Al at 1.879, 2 Al at 1.892", "bader_charge_e": -2.51}, "neighbours_ang": "1 Al at 2.361, 1 Al at 2.397, 1 Al at 2.421, 1 Al at 2.465", "move_off_the_site_ang": 0.15, "bader_charge_e": -1.61, "gap_on_a_mesh_that_misses_the_band_edges_eV": 4.6}}, {"height_ang": -3.98, "segregation_energy_eV": {"r2SCAN": -0.073}, "r2SCAN": {"without_the_guest": {"neighbours_ang": "2 Al at 1.886, 2 Al at 1.898", "bader_charge_e": -2.5}, "neighbours_ang": "2 Al at 2.401, 1 Al at 2.418, 1 Al at 2.479", "move_off_the_site_ang": 0.12, "bader_charge_e": -1.61, "gap_on_a_mesh_that_misses_the_band_edges_eV": 4.61}}, {"height_ang": -5.53, "segregation_energy_eV": {"r2SCAN": -0.025}, "r2SCAN": {"without_the_guest": {"neighbours_ang": "3 Al at 1.889, 1 Al at 1.900", "bader_charge_e": -2.5}, "neighbours_ang": "3 Al at 2.404, 1 Al at 2.480", "move_off_the_site_ang": 0.12, "bader_charge_e": -1.61, "gap_on_a_mesh_that_misses_the_band_edges_eV": 4.74}}, {"height_ang": -10.19, "segregation_energy_eV": {"r2SCAN": 0.003}, "r2SCAN": {"without_the_guest": {"neighbours_ang": "3 Al at 1.888, 1 Al at 1.900", "bader_charge_e": -2.5}, "neighbours_ang": "3 Al at 2.403, 1 Al at 2.479", "move_off_the_site_ang": 0.12, "bader_charge_e": -1.61, "gap_on_a_mesh_that_misses_the_band_edges_eV": 4.85}}, {"height_ang": 11.75, "role": "the reference", "stands_at_eV": 0.0, "r2SCAN": {"without_the_guest": {"neighbours_ang": "3 Al at 1.888, 1 Al at 1.900", "bader_charge_e": -2.5}, "neighbours_ang": "3 Al at 2.403, 1 Al at 2.479", "move_off_the_site_ang": 0.12, "bader_charge_e": -1.61, "gap_on_a_mesh_that_misses_the_band_edges_eV": 4.86}}], "clean_fault_r2SCAN": {"energy_mJ_per_m2": 1136, "expansion_along_the_normal_ang": 0.19, "volume_for_each_site_ang3": 10.49}, "perfect_crystal_r2SCAN": {"space_group": "P6_3mc (186)", "unstrained_cell_to_which_the_indices_refer": {"a_ang": 3.107, "b_ang": 3.107, "c_ang": 4.979, "alpha": 90.0, "beta": 90.0, "gamma": 120.0}, "bulk_modulus_at_fixed_shape_and_sites_GPa": 211, "unstrained_gap_eV": 4.91}, "structures_r2SCAN": {"about": "The atoms are those nearest the guest, in Å from it, with z along the fault's normal.", "cell_ang": [[9.958, 0.0, 0.0], [0.0, 10.763, 0.0], [-2.489, 0.0, 23.493]], "at_a_height_of_-0.9_ang": ["Te 0.000 0.000 0.000", "Al -0.939 -0.907 2.020", "Al -0.905 0.484 -2.178", "Al 2.445 -0.650 -0.222", "Al -0.780 -2.595 -0.174", "N -0.131 2.173 -1.940", "Al -0.704 2.913 -0.280", "N -0.148 -2.600 1.606", "N 2.511 -0.685 1.668", "N 2.481 0.257 -1.855", "N -0.126 0.178 3.241", "Al 1.779 2.021 -1.828", "N -0.133 2.868 1.569", "N -2.758 -0.697 1.655", "N -2.729 0.245 -1.832", "Al -3.221 -0.673 -0.232", "Al 1.784 -2.455 1.566", "N -0.132 -0.623 -3.421"], "at_the_reference": ["Te 0.000 0.000 0.000", "Al -0.893 -2.230 0.000", "Al -0.896 1.098 1.940", "Al -0.896 1.098 -1.940", "Al 2.479 -0.008 0.000", "N 2.494 0.925 1.629", "N 2.494 0.925 -1.629", "N 2.494 -1.885 0.000", "Al -3.204 -0.009 0.000", "N -0.136 2.763 1.633", "N -0.136 2.763 -1.633", "N -0.135 -2.791 1.596", "N -0.135 -2.791 -1.596", "N -0.132 0.009 3.226", "N -0.132 0.009 -3.226", "N -2.733 0.916 1.615", "N -2.733 0.916 -1.615", "N -2.732 -1.869 0.000"]}, "run_times": ["r²SCAN relaxation of the perfect crystal, in the DFT code (4 atoms): 10 s on 8 vCPUs (AMD EPYC).", "a search of a boundary's structures on the learned potential PET-MAD (60 atoms): 63 s on 16 vCPUs (AMD EPYC).", "r²SCAN relaxation of a fault, with single points of it and of the perfect crystal, in the DFT code (60 atoms): 410 s on 16 vCPUs (AMD EPYC).", "a search of a guest's sites and forms on the learned potential PET-MAD (240 atoms): 237 s on 16 vCPUs (AMD EPYC).", "r²SCAN runs of the wide cell without a guest, in the DFT code, 2 runs (240 atoms): 24 to 88 s each on 16 vCPUs (AMD EPYC).", "r²SCAN relaxation and single point of a guest at one site, in the DFT code, 12 runs (240 atoms): 212 to 456 s each on 16 vCPUs (AMD EPYC, Intel Xeon).", "HSE06 single points on r²SCAN's structures, in the DFT code (240 atoms): 2,424 s on 32 vCPUs (AMD EPYC 9755).", "PBEsol search for the perfect crystal's volume, in the DFT code (4 atoms): 4 s on 8 vCPUs (AMD EPYC).", "PBEsol single points on r²SCAN's structures, in the DFT code, 3 runs (240 atoms): 103 to 232 s each on 16 vCPUs (Intel Xeon, Intel Xeon Platinum 8375C)."]}